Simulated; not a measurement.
{"formula": "Ga2AtBr", "space_group": "C2/m", "property": "Bader charges", "method": {"name": "r²SCAN+rVV10, with Bader's analysis of the density", "program": "our DFT code", "known_error": "In our tests on over 100 crystals, our DFT code's and VASP's mean charges of an element differed by 0.01 e in the median, and by about 0.3 e at most, in perchlorates, where our DFT code's match a calculation with all the electrons."}, "notes": ["Sites are numbered by element in the order of the structure's list, and are given only where an element's atoms differ by 0.05 e or more.", "A Bader charge is not an oxidation state: in a salt it's usually smaller, and in an alloy it also counts how the atoms share the space.", "Our own script averages the atoms' charges, and gives any maximum of the density on a bond between two like atoms of a non-metal or metalloid to those atoms.", "The values leave out spin–orbit coupling.", "The remaining notes are on the crystal's structure and ground state.", "Nearly all the compounds of At from which the hull is built are copies of like elements' compounds, so a missing competing phase is likelier than usual.", "Spin–orbit coupling, left out unless a result names it, is strong in At. In our r²SCAN tests it raised four astatides' formation energies by 0.2 eV per At atom, lowered KAtF₄'s by as much, and narrowed the astatides' gaps by up to 0.9 eV.", "The ground state's two gaps alone don't show whether spin–orbit coupling has inverted the bands.", "With spin–orbit coupling a gap in r²SCAN+rVV10 is usually too narrow, unless the bands are inverted, so it needn't be nearer the real one than the gap without."], "caution": "The crystal's structure or ground state is in some doubt; see the notes after the results.", "structure": {"cell": {"a": 8.748, "b": 4.594, "c": 14.344, "beta": 103.89}, "sites": [["Ga", "4i", 0.2015, 0, 0], ["Ga", "4i", 0.2949, 0, 0.4997], ["At", "4i", 0.4375, 0, 0.3407], ["Br", "4i", 0.0523, 0, 0.1329]], "relaxed_in": "r²SCAN+rVV10", "starting_structure": "a guess, made by putting other elements into another crystal's structure, with its cell estimated from like compounds, by learned potentials and a fit to DFT's volumes"}, "values": {"mean_charges_e": {"Ga": 0.46, "At": -0.35, "Br": -0.56}, "charges_of_unlike_sites_e": {"Ga1": 0.55, "Ga2": 0.37}, "mean_basin_volumes_Å3": {"Ga": 21.8, "At": 54.0, "Br": 40.1}}, "ground_state": {"method": "r²SCAN+rVV10", "program": "our DFT code", "energy_above_hull_meV_per_atom": 18, "magnetic_order": "none"}, "notes_on_the_results": {"notes": ["The remaining notes are on the crystal's structure and ground state.", "The crystal's relaxation began in space group P-1 with 8 atoms in the primitive cell, and ended within 0.03 Å of the higher symmetry of space group C2/m.", "In r²SCAN+rVV10, a gap as narrow as this crystal's is often half the real one, or less."]}, "run_times": {"this_property": ["Our DFT code, r²SCAN+rVV10 single point with Bader charges (8 atoms, 160 k-points): 35 s on 16 vCPUs (Intel Xeon)."]}}